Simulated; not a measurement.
{"reaction": "AlCl3 + CH3C(O)OH → Al(CH3C(O)O)Cl2 + HCl", "what": "Protolysis in the gas: the CH3C(O)O of CH3C(O)OH takes the place of Cl on Al, and that leaves with its H.", "abbreviations": {"CH3C(O)O": "acetate"}, "about": "One reaction of two uncharged molecules in the gas. The first is a precursor for atomic layer or chemical vapour deposition, a fragment of one or the product of its earlier exchanges, and the other a co-reactant, etchant, by-product or radical that it may meet. Such reactions run where doses overlap, and are only analogues of those on a surface. The reaction was listed by rule, so the same pair may react faster in another way, and its molecules may never have been made. Each is taken as a monomer, though some, such as BH3 and many of Al's, dimerise. Formulas show which atoms are joined, and no multiple bonds.", "method": {"program": "PySCF 2.15.1, in Gaussian basis sets with density fitting. Elements beyond Kr have scalar-relativistic core potentials, and lighter ones no relativity.", "search": "The learned potential OrbMol-v2 searched each molecule's shapes, conformers and spins. It sought the path from random guesses with the bonds half made, and by drawing the free molecules together, and followed each saddle down on both sides. Isomers of one complex are taken to interconvert freely.", "structures": "The lowest few forms of each molecule and the lowest path's saddles were relaxed in ωB97X-D3(BJ), in def2-TZVP with def2-SVP on C and H. So were that path's intermediates, and the reactants' complex and the deepest one where the potential binds them by over 34 kJ/mol, in one whole spin. That functional also gave the harmonic vibrations (by finite differences), the dipoles, the Mayer bond orders and the Hirshfeld charges, whose free atoms are spherical, spin-restricted Hartree–Fock ones.", "energies": "Single points on those structures in def2-TZVPD, with no counterpoise correction. ωB97M-V is the main method, and each molecule has the spin that is lowest in it. Open shells are unrestricted, and so is a singlet saddle, pair's complex or molecule with a partly filled d shell, where ωB97X-D3(BJ) finds that lower. Those states were tested for stability only in that functional, from which the others start. The d⁰ molecules of Cr, Ru and Os were tested too, unless a doubt says otherwise, but are taken as open shells only where all four functionals prefer that by 8 kJ/mol or more, since exact exchange favours it. Other singlet molecules are restricted and untested. r²SCAN has no exact exchange, and usually puts barriers too low. Spin–orbit coupling is left out, but for the levels of free O, OH and halogen atoms, which are from separate first-order PBE0 runs in our DFT code.", "CCSD(T)": "On restricted Hartree–Fock orbitals with a frozen core, in def2-TZVPP, plus MP2's change on going to def2-QZVPP. It isn't extrapolated to a complete basis. Transition metals' outer s and p shells, and the d shells of Ga to Br and In to I, are correlated in these valence bases with no counterpoise correction, which overbinds their saddles and complexes (by up to 26 kJ/mol, or 39%, in a few tests in MP2).", "thermal_terms": "Ideal gases at 1 bar, of rigid rotors with unscaled harmonic vibrations, each in one conformer. The entropy of modes under about 100 cm⁻¹ is damped by Grimme's formula. All the methods share these terms.", "rates": "Transition-state theory from the free reactants over each saddle, with Eckart's tunnelling. That is in series with their meeting, as hard spheres 5 Å across, and with the products' parting, by detailed balance with such a meeting (or for a single product, with its falling apart at kT/h). They're forward rates, in the limit of high pressure, with any complex in a steady state. An error of 10 kJ/mol changes one eightfold at 300 °C. The shared entropies' error can be tenfold too, and isn't in the spread."}, "known_errors": ["Against measurements on small molecules, ωB97M-V missed three of our five marks. Its reaction enthalpies are off by 7 kJ/mol on average (8%) in 27 cases with no transition metal, which passed, and by 20 (24%) in 14 with one, which missed. Its 16 rates of abstraction are off threefold on average, which passed. Its 12 other rates are off twentyfold, and their changes between like cases by 106%, which missed. The worst are its only two of transition metals: Ti(NMe2)4 with NH3 is ten million times too slow, for no known reason, and Fe(CO)4 with H2, which changes spin, 20,000 times too fast. Its 20 activation energies are off by 7 kJ/mol (42%), which missed. In that order CCSD(T), which lacks that Ti case, is off by 6%, 16%, elevenfold, eightfold and 21%. Four more cases have no calculated rate. Nearly all the rates are of silanes and germanes, and none is of Mo, W, Ru, Rh or Ir, nor of an exchange between centres, a silylation, an addition to an oxo or a transfer of O.", "In 47 random cases with a rate, most of them small, a separate search from other random starts gave one over ten times higher in 1 (2%), by 300,000 times, and over ten times lower in 2.", "DFT refines only the potential's lowest saddle for a stage, unless that fails. "], "molecules": {"AlCl3": {"spin": "singlet", "reacting_bonds": ["Al–Cl 2.07 Å, order 1.27"], "charges_e": ["Al +0.54"], "dipole_D": 0.0, "symmetry_number": 6}, "CH3C(O)OH": {"spin": "singlet", "reacting_bonds": ["H–O 0.97 Å, order 0.95"], "dipole_D": 1.77, "symmetry_number": 1}, "Al(CH3C(O)O)Cl2": {"spin": "singlet", "reacting_bonds": ["Al–O 1.87 Å, order 0.69; summed over that group's 2 donor atoms, 1.37"], "charges_e": ["Al +0.52"], "dipole_D": 4.72, "symmetry_number": 2}, "HCl": {"spin": "singlet", "reacting_bonds": ["H–Cl 1.28 Å, order 0.99"], "dipole_D": 1.26, "symmetry_number": 1}}, "reaction_enthalpy_at_298_K_kJ_mol": {"ωB97M-V": -69.9, "PW6B95-D3(BJ)": -69.0, "PBE0-D3(BJ)": -64.8, "r²SCAN-D4": -70.3, "CCSD(T)": -71.0, "range": "6.2 kJ/mol, 9% of their mean size", "signs": "agree"}, "of_which_zero_point_kJ_mol": -10.3, "reaction_entropy_at_298_K_J_mol_K": -30.2, "ωB97M-V_reaction_free_energy_at_1_bar_kJ_mol": {"100 °C": -58.3, "200 °C": -55.1, "300 °C": -51.9, "400 °C": -48.8}, "paths": [{"whole_spin": "singlet", "tries": 192, "path": "The lowest found. A lower one may exist.", "stages": [{"saddle_between": "the reactants' complex and the products' complex, by descents in DFT", "imaginary_mode_cm-1": "162i", "enthalpy_over_the_free_reactants_at_298_K_kJ_mol": {"ωB97M-V": -38.9, "PW6B95-D3(BJ)": -37.0, "PBE0-D3(BJ)": -34.3, "r²SCAN-D4": -38.7, "CCSD(T)": -34.2, "range": "4.7 kJ/mol, 13% of their mean size", "signs": "agree"}, "of_which_zero_point_kJ_mol": -6.5, "entropy_at_298_K_J_mol_K": -158.9, "parting": ["Al–Cl 2.48 Å, order 0.44", "H–O 2.09 Å, order 0.00"], "forming": ["Al–O 1.80 Å, order 0.85; summed over that group's 2 donor atoms, 1.11", "H–Cl 1.29 Å, order 0.92"], "charge_on_the_first_reactants_atoms_e": 0.05, "structure_Å": "Al 0.00 0.00 0.00; Cl 0.74 0.60 1.86; Cl -2.00 0.47 -0.42; Cl 0.81 1.78 -1.53; C 2.15 -3.09 -1.08; H 2.13 -3.70 -0.17; H 1.55 -3.60 -1.84; H 3.19 -2.97 -1.43; C 1.55 -1.75 -0.78; O 0.28 -1.71 -0.48; O 2.18 -0.68 -0.78; H 2.00 1.27 -1.49"}], "lowest_complexes_found": [{"what": "the reactants' complex", "enthalpy_over_the_free_reactants_at_298_K_kJ_mol": {"ωB97M-V": -149.7, "PW6B95-D3(BJ)": -147.1, "PBE0-D3(BJ)": -152.5, "r²SCAN-D4": -155.3, "range": "8.2 kJ/mol, 5% of their mean size", "signs": "agree"}, "entropy_at_298_K_J_mol_K": -160.8, "parting": ["Al–Cl 2.16 Å, order 0.96", "H–O 1.00 Å, order 0.85"], "forming": ["Al–O 1.86 Å, order 0.64", "H–Cl 2.03 Å, order 0.18"], "charge_on_the_first_reactants_atoms_e": -0.27}]}], "rates": {"°C": [100, 200, 300, 400], "log10_rate_constant_cm3_per_molecule_and_s": {"ωB97M-V": [-9.7, -10.4, -11.0, -11.4], "PW6B95-D3(BJ)": [-9.8, -10.6, -11.1, -11.5], "PBE0-D3(BJ)": [-10.1, -10.9, -11.4, -11.7], "r²SCAN-D4": [-9.7, -10.4, -11.0, -11.4], "CCSD(T)": [-10.1, -10.9, -11.4, -11.7], "range": [0.4, 0.5, 0.4, 0.3]}, "ωB97M-V_log10_chance_per_collision": [-0.2, -1.0, -1.6, -2.0], "ωB97M-V_limited_at_300_°C_by": "a saddle", "ωB97M-V_tunnelling_factor_at_the_highest_saddle": [1.0, 1.0, 1.0, 1.0]}, "doubts": ["Some of these results are doubtful; see the notes after them."], "notes_on_the_results": {"doubts": ["Its highest saddle lies below the free reactants in electronic energy, where transition-state theory overstates the rate. No barrier was sought on the way into the complex before it."]}, "run_times": ["search over shapes, conformers and spins, with the learned potential OrbMol-v2, 4 runs (2 to 10 atoms): 10 to 34 s each on 4 vCPUs (AMD EPYC).", "ωB97X-D3(BJ) relaxations and vibrations, and single points in four functionals, in PySCF, 3 runs (2 to 8 atoms): 8 to 142 s each on 4 vCPUs (AMD EPYC).", "ωB97X-D3(BJ) relaxations and vibrations, and single points in four functionals, in PySCF (10 atoms): 332 s on 8 vCPUs (AMD EPYC).", "search for a reaction's path, with the learned potential OrbMol-v2, 2 runs (12 atoms): 301 to 314 s each on 16 vCPUs (AMD EPYC, Intel Xeon).", "ωB97X-D3(BJ) saddle search and vibrations, and single points in four functionals, in PySCF (12 atoms): 1,478 s on 8 vCPUs (AMD EPYC).", "ωB97X-D3(BJ) relaxation of a complex, its vibrations, and single points in four functionals, in PySCF (12 atoms): 943 s on 8 vCPUs (AMD EPYC).", "CCSD(T) in a triple-zeta basis, and MP2 in that and a quadruple-zeta one, in PySCF, 2 runs (10 to 12 atoms): 826 to 1,533 s each on 16 vCPUs (AMD EPYC).", "CCSD(T) in a triple-zeta basis, and MP2 in that and a quadruple-zeta one, in PySCF, 2 runs (2 to 4 atoms): 4 to 81 s each on 4 vCPUs (AMD EPYC).", "CCSD(T) in a triple-zeta basis, and MP2 in that and a quadruple-zeta one, in PySCF (8 atoms): 94 s on 8 vCPUs (AMD EPYC)."]}